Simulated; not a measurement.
{"material": "I4/mmm Bi₂O₂Te(103) on P-3m1 BaMg₂P₂(0001)", "family": "junctions of semiconductors and insulators", "design": {"substrate": "BaMg2P2", "film": "Bi2O2Te", "fit": 1}, "method": "One abrupt interface between two stoichiometric slabs in vacuum, at 0 K, with the film strained to the substrate. Indices are on the axes of each space group's standard setting. Each crystal was relaxed beforehand in r²SCAN+rVV10 in VASP. The learned potential PET-MAD ranked its faces and endings, and with D3 chose the arrangement, and but for magnetic metals and some other magnets set the film's thinning and inner displacements and each slab's far face, which DFT holds as they are. r²SCAN+rVV10 in our DFT code (PAW, 480 eV, dipole correction) relaxed up to 6 Å on each side of the interface, and the same atoms of each slab alone, for up to three pairs of endings. The values are those of the pair with the highest work of separation less the cost of its two cuts, which is the potential's less what the bare slabs gain in DFT. Band edges are those of the unstrained bulk crystals in HSE06, plus any spin–orbit shift, lined up by the atoms' potentials in each slab's middle, and followed to the interface along any field there. The spin–orbit shifts of Bi₂O₂Te are HSE06's own, on that build. They're how far the whole zone's edges move, against the mean potential, when the coupling is turned on. The spin–orbit shifts of BaMg₂P₂ are from r²SCAN in VASP.", "check_against_measurements": {"summary": "The valence offsets were compared with published measurements on 103 pairs, whatever face was measured, and the conduction offsets on 40, many of them derived from measured gaps. They were 0.91 and 0.93 eV off (root mean square). Half of the valence offsets were within 0.38 eV, but 19 missed by over 1 eV, and the worst by 3.9 eV. Sorted afterwards, those with a face that is said to be made neutral by a partly filled plane, or with a warning of a field, did no better than predicting no change, and those with a gap of over 6 eV were about 1.2 eV off. The work and the dipole are unchecked. About a fifth of the library was added after this comparison: most of its magnets, ordered alloys and semimetals, every crystal of over 24 atoms, and those with Pr, Nd or a noble gas.", "properties": {"valence offset": {"bar": "missed, with a mean error in a change of 0.92 eV, against a bar of 0.35 and 1.76 for predicting no change", "least_change_taken_as_resolved": "0.95 eV"}, "conduction offset": {"bar": "missed, with a mean error in a change of 0.70 eV, against a bar of 0.35 and 1.42 for predicting no change", "least_change_taken_as_resolved": "0.95 eV"}}}, "known_limit": "Our DFT code often warns that a k-mesh, which is shifted off Γ, lacks the crystal's symmetry. For 107 bulk crystals with that warning, the HSE06 gaps were within 0.1 eV of VASP's. Its effect on the slabs is untested.", "warnings": ["Nothing tests how far the two crystals would react in time, or whether this interface could be grown. Other faces, endings or oxygen contents can give very different values."], "caution": "Some of these results are doubtful; see the notes after them.", "substrate": {"formula": "BaMg2P2", "space_group": "P-3m1", "lattice_lengths_A": [4.35, 4.35, 7.578], "face": "(0001)", "cells_in_the_ending": 1, "outer_planes_before_relaxing": "Mg, P at 0.8 Å, Ba at 2.9 Å", "on_the_relaxed_bare_face": "each element's outermost atom lies at a depth of 0.0 Å for Mg, 0.6 Å for P and 2.7 Å for Ba", "hse06_gap_eV": 1.76, "r2scan_rvv10_gap_without_spin_orbit_coupling_eV": 1.44, "spin_orbit_coupling_included": true, "bare_ionisation_energy_eV": 4.38, "bare_electron_affinity_eV": 2.63}, "film": {"formula": "Bi2O2Te", "space_group": "I4/mmm", "lattice_lengths_A": [3.98, 3.98, 12.696], "face": "(103)", "cells_in_the_ending": 1, "outer_planes_before_relaxing": "O, Bi₂Te at 0.7 Å, O at 1.4 Å, O at 2.9 Å", "on_the_relaxed_bare_face": "each element's outermost atom lies at a depth of 0.0 Å for O, 0.6 Å for Bi and 0.7 Å for Te", "note": "The lattice lengths are the unstrained crystal's, and the bare levels the strained film's.", "hse06_gap_eV": 0.1, "r2scan_rvv10_gap_without_spin_orbit_coupling_eV": 0.18, "spin_orbit_coupling_included": true, "bare_ionisation_energy_eV": 4.73, "bare_electron_affinity_eV": 4.63}, "fit": "3 cells of Bi₂O₂Te(103) on 6 of BaMg₂P₂(0001), with [31-1] along [11-20], in 98.3 Å² and 210 atoms; the film is strained by −1.0% and −4.5% in the plane and +2.8% along its normal", "values": {"valence_offset_eV": 0.21, "conduction_offset_eV": -1.45, "work_of_separation_J_per_m2": 1.02, "shortest_distance_across_A": 1.96, "interface_dipole_eV": 0.55, "alignment": "straddling (type I), with the lower conduction edge in Bi₂O₂Te and the higher valence edge in Bi₂O₂Te"}, "standard_errors": {}, "definitions": {"valence_offset_eV": "The film's valence edge less the substrate's.", "conduction_offset_eV": "The film's conduction edge less the substrate's.", "work_of_separation_J_per_m2": "The energy to part the interface into two relaxed slabs, with the film still strained.", "shortest_distance_across_A": "The shortest distance between an atom of the substrate and one of the film.", "interface_dipole_eV": "How far joining raises the film's levels against the substrate's, from where a common vacuum level puts them."}, "search": ["the learned potential PET-MAD, with D3's dispersion, relaxed 32 placings, and has a work of separation of 1.02 J/m² for this one", "BaMg₂P₂ ends, before relaxing and in one cell of its face, in Mg, P at 0.8 Å, Ba at 2.9 Å", "Bi₂O₂Te ends, before relaxing and in one cell of its face, in O, Bi₂Te at 0.7 Å, O at 1.4 Å, O at 2.9 Å"], "other_endings": [], "bonding": "shortest distance across 1.96 Å (O–Mg, the film's atom first); contacts within 1.17 times their covalent radii and 0.7 Å of both atoms' shortest: O–Mg 3.1 per nm² at 1.96–2.04 Å, Bi–P 1.0 per nm² at 2.82 Å, Te–Mg 2.0 per nm² at 2.89–2.90 Å, Bi–Mg 1.0 per nm² at 3.15 Å", "structure": {"cell_A": [[-8.7, 0.0, 0.0], [2.175, -11.302, 0.0], [0.0, 0.0, 60.48]], "symbols": "Mg P Ba P Mg Mg P Ba P Mg Mg P Ba P Mg Mg P Ba P Mg Mg P Ba P Mg Mg P Ba P Mg Mg P Ba P Mg Mg P Ba P Mg Mg P Ba P Mg Mg P Ba P Mg Mg P Ba P Mg Mg P Ba P Mg Mg P Ba P Mg Mg P Ba P Mg Mg P Ba P Mg Mg P Ba P Mg Mg P Ba P Mg Mg P Ba P Mg O Bi Te Bi O O Bi Te Bi O O Bi Te Bi O O Bi Te Bi O O Bi Te Bi O O Bi Te Bi O O Bi Te Bi O O Bi Te Bi O O Bi Te Bi O O Bi Te Bi O O Bi Te Bi O O Bi Te Bi O O Bi Te Bi O O Bi Te Bi O O Bi Te Bi O O Bi Te Bi O O Bi Te Bi O O Bi Te Bi O O Bi Te Bi O O Bi Te Bi O O Bi Te Bi O O Bi Te Bi O O Bi Te Bi O O Bi Te Bi O", "substrate_atoms": 90, "positions_from_the_learned_potential_A": [[-2.18, -6.28, 7.81], [-4.35, -5.02, 8.36], [-4.35, -7.53, 10.55], [-2.17, -6.28, 12.63], [-4.35, -5.02, 13.39], [-2.17, -6.28, 15.25], [-4.35, -5.02, 16.01], [-4.35, -7.53, 18.11], [-2.17, -6.28, 20.21], [-4.35, -5.02, 20.97], [-2.17, -6.28, 22.83], [-4.35, -5.02, 23.58], [-4.32, -7.54, 25.71], [-1.97, -6.21, 27.95], [-4.16, -4.89, 28.53], [-4.36, -2.51, 7.81], [-6.53, -1.26, 8.36], [-6.52, -3.76, 10.55], [-4.35, -2.51, 12.63], [-6.52, -1.26, 13.39], [-4.35, -2.51, 15.25], [-6.52, -1.26, 16.01], [-6.52, -3.77, 18.11], [-4.35, -2.51, 20.21], [-6.52, -1.26, 20.97], [-4.35, -2.51, 22.83], [-6.52, -1.26, 23.58], [-6.51, -3.73, 25.68], [-4.42, -2.49, 27.68], [-6.71, -1.19, 28.65], [-6.53, -6.28, 7.81], [-0.0, -5.02, 8.36], [0.0, -7.53, 10.55], [-6.52, -6.28, 12.63], [0.0, -5.02, 13.39], [-6.52, -6.28, 15.25], [0.0, -5.02, 16.01], [0.0, -7.53, 18.11], [-6.52, -6.28, 20.21], [0.0, -5.02, 20.97], [-6.52, -6.28, 22.83], [0.0, -5.02, 23.58], [0.02, -7.54, 25.77], [-6.35, -6.41, 28.04], [0.29, -4.82, 28.52], [-0.01, -2.51, 7.81], [-2.18, -1.26, 8.36], [-2.17, -3.76, 10.55], [0.0, -2.51, 12.63], [-2.17, -1.26, 13.39], [0.0, -2.51, 15.25], [-2.17, -1.26, 16.01], [-2.17, -3.77, 18.11], [0.0, -2.51, 20.21], [-2.17, -1.26, 20.97], [0.0, -2.51, 22.83], [-2.17, -1.26, 23.58], [-2.18, -3.79, 25.66], [-0.04, -2.49, 27.57], [-2.24, -1.29, 28.22], [-0.01, -10.04, 7.81], [-2.18, -8.79, 8.36], [-2.17, -11.3, 10.55], [0.0, -10.05, 12.63], [-2.17, -8.79, 13.39], [0.0, -10.05, 15.25], [-2.17, -8.79, 16.01], [-4.35, -0.0, 18.11], [0.0, -10.05, 20.21], [-2.17, -8.79, 20.97], [0.0, -10.05, 22.83], [-2.17, -8.79, 23.58], [-2.22, -11.3, 25.69], [-0.1, -10.03, 27.96], [-2.38, -8.77, 28.54], [-4.36, -10.04, 7.81], [-6.53, -8.79, 8.36], [-6.52, -11.3, 10.55], [-4.35, -10.05, 12.63], [-6.52, -8.79, 13.39], [-4.35, -10.05, 15.25], [-6.52, -8.79, 16.01], [0.0, 0.0, 18.11], [-4.35, -10.05, 20.21], [-6.52, -8.79, 20.97], [-4.35, -10.05, 22.83], [-6.52, -8.79, 23.58], [2.17, -11.3, 25.64], [-4.39, -10.08, 27.65], [-6.48, -9.01, 28.52], [-0.66, -11.27, 52.67], [1.51, -10.82, 52.06], [-5.0, -8.38, 51.99], [-1.88, -9.5, 51.84], [0.25, -9.12, 51.22], [1.88, -10.75, 49.84], [-4.59, -10.28, 49.29], [-3.78, -0.25, 49.09], [0.68, -9.03, 48.9], [-5.87, -8.57, 48.31], [-4.12, -10.18, 46.91], [-1.94, -9.72, 46.24], [1.05, -10.96, 46.13], [-5.39, -8.45, 46.03], [-4.65, -0.45, 45.36], [-1.51, -9.59, 43.93], [0.67, -9.13, 43.26], [-5.04, -10.37, 43.15], [-4.23, -0.32, 43.05], [0.13, -11.17, 42.38], [1.1, -9.0, 40.95], [-5.42, -8.54, 40.28], [-2.43, -9.78, 40.17], [0.55, -11.04, 40.07], [-5.96, -10.58, 39.4], [-4.99, -8.41, 37.97], [-4.26, -0.42, 37.3], [0.18, -9.19, 37.19], [-5.54, -10.45, 37.09], [-3.35, -9.99, 36.42], [-3.8, -0.29, 35.04], [0.57, -11.09, 34.42], [-5.88, -8.63, 34.22], [-2.83, -9.85, 34.12], [-0.65, -9.44, 33.46], [1.11, -11.13, 32.04], [-5.48, -10.63, 31.57], [-3.19, -8.09, 31.23], [-0.17, -9.45, 31.07], [-6.66, -9.0, 30.48], [-2.11, -3.73, 52.67], [0.06, -3.29, 52.06], [-6.45, -0.85, 51.99], [-3.33, -1.97, 51.84], [-1.2, -1.58, 51.22], [0.43, -3.22, 49.84], [-6.04, -2.75, 49.29], [-3.05, -4.02, 49.09], [-0.77, -1.49, 48.9], [-7.32, -1.04, 48.31], [-5.57, -2.64, 46.91], [-3.39, -2.19, 46.24], [-0.4, -3.43, 46.13], [-6.84, -0.91, 46.03], [-3.93, -4.22, 45.36], [-2.96, -2.05, 43.93], [-0.78, -1.6, 43.26], [-6.49, -2.84, 43.15], [-3.5, -4.09, 43.05], [-1.32, -3.63, 42.38], [-0.35, -1.46, 40.95], [-6.87, -1.01, 40.28], [-3.88, -2.25, 40.17], [-0.9, -3.5, 40.07], [-7.41, -3.04, 39.4], [-6.44, -0.87, 37.97], [-3.54, -4.18, 37.3], [-1.27, -1.66, 37.19], [-6.99, -2.91, 37.09], [-4.8, -2.45, 36.42], [-3.11, -4.08, 35.0], [-0.91, -3.64, 34.37], [-7.33, -1.08, 34.23], [-4.37, -2.32, 34.16], [-2.21, -1.87, 33.48], [-0.49, -3.33, 32.15], [-7.13, -3.05, 31.56], [-4.54, -0.44, 31.27], [-1.9, -1.84, 31.3], [-7.75, -1.22, 30.42], [-1.39, -7.5, 52.67], [0.79, -7.05, 52.06], [-5.73, -4.61, 51.99], [-2.6, -5.74, 51.84], [-0.48, -5.35, 51.22], [1.16, -6.99, 49.84], [-5.31, -6.52, 49.29], [-2.33, -7.78, 49.09], [-0.05, -5.26, 48.9], [-6.6, -4.8, 48.31], [-4.84, -6.41, 46.91], [-2.66, -5.95, 46.24], [0.33, -7.19, 46.13], [-6.11, -4.68, 46.03], [-3.2, -7.99, 45.36], [-2.24, -5.82, 43.93], [-0.05, -5.36, 43.26], [-5.76, -6.61, 43.15], [-2.78, -7.86, 43.05], [-0.59, -7.4, 42.38], [0.37, -5.23, 40.95], [-6.14, -4.77, 40.28], [-3.15, -6.02, 40.17], [-0.17, -7.27, 40.07], [-6.68, -6.81, 39.4], [-5.72, -4.64, 37.97], [-2.81, -7.95, 37.3], [-0.55, -5.43, 37.19], [-6.26, -6.68, 37.09], [-4.08, -6.22, 36.42], [-2.33, -7.83, 35.0], [-0.08, -7.34, 34.17], [-6.64, -4.88, 34.22], [-3.63, -6.14, 34.15], [-1.46, -5.65, 33.43], [0.28, -7.25, 31.85], [-6.42, -6.65, 30.81], [-3.96, -4.23, 31.31], [-1.38, -5.78, 31.08], [-7.72, -4.81, 30.39]], "relaxed_positions_A": [[-2.18, -6.28, 7.81], [-4.35, -5.02, 8.36], [-4.35, -7.53, 10.55], [-2.17, -6.28, 12.63], [-4.35, -5.02, 13.39], [-2.17, -6.28, 15.25], [-4.35, -5.02, 16.01], [-4.35, -7.53, 18.11], [-2.17, -6.28, 20.21], [-4.35, -5.02, 20.97], [-2.17, -6.28, 22.83], [-4.35, -5.02, 23.58], [-4.31, -7.53, 25.69], [-1.97, -6.2, 27.95], [-4.15, -4.88, 28.56], [-4.36, -2.51, 7.81], [-6.53, -1.26, 8.36], [-6.52, -3.76, 10.55], [-4.35, -2.51, 12.63], [-6.52, -1.26, 13.39], [-4.35, -2.51, 15.25], [-6.52, -1.26, 16.01], [-6.52, -3.77, 18.11], [-4.35, -2.51, 20.21], [-6.52, -1.26, 20.97], [-4.35, -2.51, 22.83], [-6.52, -1.26, 23.58], [-6.51, -3.73, 25.68], [-4.44, -2.49, 27.7], [-6.72, -1.2, 28.64], [-6.53, -6.28, 7.81], [-0.0, -5.02, 8.36], [0.0, -7.53, 10.55], [-6.52, -6.28, 12.63], [0.0, -5.02, 13.39], [-6.52, -6.28, 15.25], [0.0, -5.02, 16.01], [0.0, -7.53, 18.11], [-6.52, -6.28, 20.21], [0.0, -5.02, 20.97], [-6.52, -6.28, 22.83], [0.0, -5.02, 23.58], [0.02, -7.54, 25.76], [-6.34, -6.39, 28.03], [0.29, -4.84, 28.52], [-0.01, -2.51, 7.81], [-2.18, -1.26, 8.36], [-2.17, -3.76, 10.55], [0.0, -2.51, 12.63], [-2.17, -1.26, 13.39], [0.0, -2.51, 15.25], [-2.17, -1.26, 16.01], [-2.17, -3.77, 18.11], [0.0, -2.51, 20.21], [-2.17, -1.26, 20.97], [0.0, -2.51, 22.83], [-2.17, -1.26, 23.58], [-2.19, -3.8, 25.66], [-0.06, -2.49, 27.59], [-2.26, -1.31, 28.23], [-0.01, -10.04, 7.81], [-2.18, -8.79, 8.36], [-2.17, -11.3, 10.55], [0.0, -10.05, 12.63], [-2.17, -8.79, 13.39], [0.0, -10.05, 15.25], [-2.17, -8.79, 16.01], [-4.35, 0.0, 18.11], [0.0, -10.05, 20.21], [-2.17, -8.79, 20.97], [0.0, -10.05, 22.83], [-2.17, -8.79, 23.58], [-2.23, -11.3, 25.68], [-0.12, -10.03, 28.02], [-2.41, -8.73, 28.55], [-4.36, -10.04, 7.81], [-6.53, -8.79, 8.36], [-6.52, -11.3, 10.55], [-4.35, -10.05, 12.63], [-6.52, -8.79, 13.39], [-4.35, -10.05, 15.25], [-6.52, -8.79, 16.01], [0.0, 0.0, 18.11], [-4.35, -10.05, 20.21], [-6.52, -8.79, 20.97], [-4.35, -10.05, 22.83], [-6.52, -8.79, 23.58], [2.16, -11.3, 25.64], [-4.39, -10.08, 27.67], [-6.48, -8.99, 28.51], [-0.64, -11.25, 52.7], [1.54, -10.8, 52.09], [-4.98, -8.36, 52.02], [-1.85, -9.49, 51.86], [0.27, -9.1, 51.25], [1.91, -10.74, 49.87], [-4.56, -10.27, 49.32], [-3.75, -0.23, 49.12], [0.7, -9.01, 48.92], [-5.85, -8.55, 48.34], [-4.09, -10.16, 46.94], [-1.91, -9.7, 46.26], [1.08, -10.94, 46.16], [-5.36, -8.43, 46.06], [-4.63, -0.44, 45.39], [-1.49, -9.57, 43.96], [0.7, -9.11, 43.29], [-5.01, -10.36, 43.18], [-4.2, -0.31, 43.08], [0.16, -11.15, 42.41], [1.12, -8.98, 40.98], [-5.39, -8.52, 40.31], [-2.4, -9.77, 40.2], [0.58, -11.02, 40.1], [-5.93, -10.56, 39.43], [-4.97, -8.39, 38.0], [-4.24, -0.4, 37.33], [0.2, -9.18, 37.22], [-5.51, -10.43, 37.12], [-3.33, -9.97, 36.45], [-3.77, -0.29, 35.06], [0.58, -11.09, 34.39], [-5.85, -8.61, 34.23], [-2.82, -9.84, 34.14], [-0.64, -9.42, 33.5], [1.12, -11.13, 32.02], [-5.48, -10.63, 31.51], [-3.17, -8.06, 31.27], [-0.21, -9.47, 31.02], [-6.66, -8.95, 30.46], [-2.09, -3.72, 52.7], [0.08, -3.27, 52.09], [-6.43, -0.83, 52.02], [-3.3, -1.95, 51.86], [-1.18, -1.56, 51.25], [0.46, -3.2, 49.87], [-6.01, -2.73, 49.32], [-3.03, -4.0, 49.12], [-0.75, -1.48, 48.92], [-7.3, -1.02, 48.34], [-5.54, -2.63, 46.94], [-3.36, -2.17, 46.26], [-0.37, -3.41, 46.16], [-6.81, -0.9, 46.06], [-3.9, -4.2, 45.39], [-2.94, -2.04, 43.96], [-0.75, -1.58, 43.29], [-6.46, -2.82, 43.18], [-3.48, -4.07, 43.08], [-1.29, -3.61, 42.41], [-0.33, -1.45, 40.98], [-6.84, -0.99, 40.31], [-3.85, -2.23, 40.2], [-0.87, -3.48, 40.1], [-7.38, -3.03, 39.43], [-6.42, -0.86, 38.0], [-3.51, -4.17, 37.33], [-1.25, -1.64, 37.22], [-6.96, -2.89, 37.12], [-4.78, -2.44, 36.45], [-3.09, -4.06, 35.04], [-0.9, -3.64, 34.38], [-7.31, -1.07, 34.22], [-4.37, -2.31, 34.19], [-2.18, -1.87, 33.49], [-0.48, -3.37, 32.16], [-7.13, -3.06, 31.55], [-4.53, -0.41, 31.36], [-1.9, -1.87, 31.3], [-7.72, -1.24, 30.41], [-1.36, -7.49, 52.7], [0.81, -7.04, 52.09], [-5.7, -4.6, 52.02], [-2.58, -5.72, 51.86], [-0.45, -5.33, 51.25], [1.18, -6.97, 49.87], [-5.29, -6.5, 49.32], [-2.3, -7.77, 49.12], [-0.02, -5.24, 48.92], [-6.57, -4.79, 48.34], [-4.82, -6.39, 46.94], [-2.64, -5.94, 46.26], [0.35, -7.18, 46.16], [-6.09, -4.66, 46.06], [-3.18, -7.97, 45.39], [-2.21, -5.8, 43.96], [-0.03, -5.35, 43.29], [-5.74, -6.59, 43.18], [-2.75, -7.84, 43.08], [-0.57, -7.38, 42.41], [0.4, -5.21, 40.98], [-6.12, -4.76, 40.31], [-3.13, -6.0, 40.2], [-0.15, -7.25, 40.1], [-6.66, -6.79, 39.43], [-5.69, -4.62, 38.0], [-2.79, -7.94, 37.33], [-0.52, -5.41, 37.22], [-6.24, -6.66, 37.12], [-4.05, -6.2, 36.45], [-2.3, -7.81, 35.03], [-0.08, -7.36, 34.2], [-6.6, -4.85, 34.27], [-3.63, -6.13, 34.18], [-1.43, -5.64, 33.46], [0.29, -7.22, 31.85], [-6.42, -6.68, 30.83], [-3.96, -4.22, 31.36], [-1.32, -5.73, 31.13], [-7.73, -4.82, 30.39]], "largest_force_eV_per_A": 0.017}, "notes_on_the_results": {"warnings": ["Spin–orbit coupling may close or invert Bi₂O₂Te's gap, so its edges may be out by a few tenths of an eV.", "The comparison with measurements had no search of the whole zone, and took every spin–orbit shift from r²SCAN, so it doesn't test how the edges of Bi₂O₂Te are found here."]}, "run_times": ["structure search with the learned potential PET-MAD and D3 (210 atoms): 414 s on 16 vCPUs (AMD EPYC).", "r²SCAN+rVV10 potentials and edges of a bulk crystal in our DFT code, 2 runs (5 atoms): 4 to 5 s each on 16 vCPUs (AMD EPYC, Intel Xeon).", "HSE06 band edges of a bulk crystal in our DFT code, 2 runs (5 atoms): 6 to 8 s each on 16 vCPUs (AMD EPYC).", "r²SCAN+rVV10 relaxation of a slab in our DFT code, 3 runs (90 to 210 atoms): 86 to 834 s each on 16 vCPUs (AMD EPYC, Intel Xeon).", "r²SCAN+rVV10 single point of a slab in our DFT code, 3 runs (90 to 210 atoms): 43 to 447 s each on 16 vCPUs (AMD EPYC).", "HSE06 band edges of BaMg₂P₂, at listed points and over the zone, in our DFT code (5 atoms): 10 s on 16 vCPUs (AMD EPYC).", "HSE06 band edges of Bi₂O₂Te, at listed points and over the zone, in our DFT code (5 atoms): 12 s on 16 vCPUs (AMD EPYC).", "HSE06 band edges of Bi₂O₂Te over the zone, without and with spin–orbit coupling, each started from r²SCAN, in our DFT code (5 atoms): 234 s on 16 vCPUs (Intel Xeon)."]}